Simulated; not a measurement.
{"formula": "Y6AtO12", "space_group": "R-3", "property": "a calculation that gave no result", "of": {"calculation": "magnetocrystalline anisotropy", "settings": {"functional": "r2SCAN", "self-consistent": false}}, "method": {"name": "magnetocrystalline anisotropy, for the crystal as relaxed in r²SCAN", "program": "dft"}, "notes": ["The remaining notes are on the crystal's structure and ground state.", "Nearly all the compounds of At from which the hull is built are copies of like elements' compounds, so a missing competing phase is likelier than usual.", "Spin–orbit coupling, left out unless a result names it, is strong in At. In our r²SCAN tests it raised four astatides' formation energies by 0.2 eV per At atom, lowered KAtF₄'s by as much, and narrowed the astatides' gaps by up to 0.9 eV.", "Without a U, r²SCAN can turn an insulating oxide or halide with moments into a metal.", "r²SCAN can give a metal moments that are too large, or that the real one lacks, and can choose the wrong order."], "caution": "The crystal's structure or ground state is in some doubt; see the notes after the results.", "structure": {"cell": {"a": 9.924, "c": 9.406}, "sites": [["Y", "18f", 0.038, 0.2508, 0.6419], ["At", "3a", 0, 0, 0], ["O", "18f", 0.0302, 0.2214, 0.3988], ["O", "18f", 0.0395, 0.1971, 0.8858]], "relaxed_in": "r²SCAN", "starting_structure": "a guess, made by putting other elements into another crystal's structure, with its cell estimated from like compounds, by learned potentials and a fit to DFT's volumes"}, "ground_state": {"method": "r²SCAN", "program": "dft", "energy_above_hull_meV_per_atom": 0, "magnetic_order": "ferromagnetic", "kind_of_order_is_decided_in_this_method": false}, "notes_on_the_results": {"notes": ["The anisotropy is not settled, since the spins' response to spin–orbit coupling could not be solved.", "The remaining notes are on the crystal's structure and ground state.", "The magnetic order is undecided, since a rougher run with opposed spins, which are slight within the atomic spheres, ended near or below parallel spins and wasn't followed up."]}, "run_times": {"this_calculation": ["r²SCAN single point with force-theorem magnetic anisotropy, stopped by an error (19 atoms, 160 k-points, spin-polarised): 51 s on 16 vCPUs (Intel Xeon)."]}}